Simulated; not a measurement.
{"formula": "Y5Br8", "space_group": "C2/m", "property": "orbital make-up of the electronic states", "method": {"name": "r²SCAN+rVV10, with Löwdin's projections of the states", "program": "our DFT code", "known_error": "In our tests on 61 crystals, our DFT code and VASP agreed within 0.05 eV on a centre and 1 point on a share nine times in ten, but another choice of orbitals often changes a share by 10 to 60% of itself, and typically moves a centre by 0.1 eV, or by 0.3 for an early metal's d and 0.7 for a metal's p."}, "notes": ["Our DFT code projects the states on free atoms' orbitals, made orthogonal by Löwdin's method, and our own script averages over energy, so counts and shares are approximate.", "A shell's centre is the mean energy of the middle 80% of its filled states, over all its element's atoms, and its marks are the means around their 10% and 90% points. Its count includes its share of the bonds, so a formally empty shell has one too.", "Energies are from the Fermi level, and states are counted down to −17 eV. A shell may have gaps between its marks, so its centre is a mean and needn't be a level. Weight in a distant band can pull a mark far out, and the centre too.", "Densities of states are of both spins, and are converged to about 5%, except beside narrow peaks and in dips. Those at the Fermi level are averaged over about 0.1 eV, so beside a steep edge they take in its tail.", "The rest of the states lies in shells that aren't named, such as most elements' outer s, or in no orbital, as between the atoms. Most metals' empty p shells aren't projected on, so their neighbours' counts and shares take in part of that weight.", "The d shell of Y is wide enough to take in part of the neighbours' states, so its weight in the filled states and at the Fermi level can be too high.", "These states are calculated without spin–orbit coupling, which would split Br 4p."], "caution": "The crystal's structure or ground state is in some doubt; see the notes after the results.", "structure": {"cell": {"a": 20.41, "b": 3.901, "c": 14.767, "beta": 136.01}, "sites": [["Y", "2a", 0, 0, 0], ["Y", "4i", 0.125, 0, 0.6338], ["Y", "4i", 0.4871, 0, 0.6518], ["Br", "4i", 0.0353, 0, 0.2247], ["Br", "4i", 0.2974, 0, 0.4173], ["Br", "4i", 0.318, 0, 0.1708], ["Br", "4i", 0.3584, 0, 0.8846]], "relaxed_in": "r²SCAN+rVV10", "starting_structure": "a guess, made by putting other elements into another crystal's structure, and relaxing or resizing it with learned potentials"}, "values": {"filled_shells": {"Y 4d": {"electrons_per_atom": 1.8, "centre_eV": -3.15, "lower_mark_eV": -6.7, "upper_mark_eV": -0.6}, "Br 4p": {"electrons_per_atom": 5.3, "centre_eV": -5.88, "lower_mark_eV": -6.9, "upper_mark_eV": -4.9}}, "states_at_the_fermi_level_per_eV_per_atom": 0.26, "mean_states_per_eV_per_atom_in_ranges_from_the_fermi_level": {"−1.5 to 0 eV": 0.26, "−0.3 to 0 eV": 0.18, "0 to 0.3 eV": 0.58, "0 to 1.5 eV": 0.86}, "shares_at_the_fermi_level_percent": {"Y 4d": 89, "Br 4p": 6, "the rest": 5}, "states_at_the_fermi_level_per_eV_per_atom_of_its_element": {"Y 4d": 0.61, "Br 4p": 0.024}}, "ground_state": {"method": "r²SCAN+rVV10", "program": "our DFT code", "energy_above_hull_meV_per_atom": 54, "magnetic_order": "none"}, "notes_on_the_results": {"notes": ["Within 1.5 eV of the Fermi level the density of states, per eV and atom and averaged over about 0.1 eV, is highest (1.36) at +0.80 eV. Unaveraged, it is under 0.002, as in a gap or a very light band, from about −0.87 to −0.47 eV.", "The remaining notes are on the crystal's structure and ground state.", "The crystal's relaxation moved far from the starting structure.", "The crystal's strongest bonds, judged by their lengths, formed layers before its relaxation, and now form a three-dimensional network.", "Started from a learned potential's guess instead, DFT relaxes the crystal into another form, with space group C2/m and 30.77 Å³ per atom, which is 5 meV per atom lower, and which the energy above the hull doesn't count."]}, "run_times": {"this_property": ["Our DFT code, r²SCAN+rVV10 single point with density of states (13 atoms, 10×10×10 k-mesh, 17×17×17 k-mesh for the density of states): 6.0 min on 16 vCPUs (Intel Xeon)."]}}